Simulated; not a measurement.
{"material": "amorphous B₅₅N₂₁H₁₇Si₇ at 1.953 g/cm³", "nominal_atomic_percent": {"B": 55.0, "H": 17.0, "N": 21.0, "Si": 7.0}, "how_its_cells_were_made": "Learned potentials (NEPs) cooled 6 melts of about 114 atoms (starting temperature 3100 to 3200 K) at 6.7 to 28 K/ps, at the stated density. Of several coolings of each, the amorphous one of lowest energy was annealed by the learned potential PET-MAD. The amorphous ones were 2 from NEP89. VASP, in r²SCAN+rVV10 without spin, then relaxed each glass's atoms at 0 K. Springs hindered gas molecules from forming while it was hot. The density is an input. So fast a quench leaves far more dangling bonds than a real film has, and the composition may really crystallise or unmix.", "caution": "Some of these results are doubtful; see the notes after them.", "no_result": "Its thermal conductivity was to be calculated by the theory of Allen and Feldman, in r²SCAN+rVV10 by our DFT code. Our mean needs 3 amorphous cells with a value, and it had 2.", "notes_on_the_results": {"caution": ["Some or all of this glass's cells have partly unmixed, into domains about as wide as a cell. So the values can depend on the cell's size, and needn't be a uniform glass's."], "remarks": ["4 of the 6 melts ended with crystallites or stacked layers, and are left out."]}, "run_times": ["r²SCAN+rVV10 relaxation, perturbation theory with a field and Allen–Feldman sums in our DFT code, 2 runs (114 atoms): 587 to 621 s each on 16 vCPUs (AMD EPYC).", "r²SCAN+rVV10 relaxation, perturbation theory and Allen–Feldman sums in our DFT code (114 atoms): 438 s on 16 vCPUs (AMD EPYC)."]}